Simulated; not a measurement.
{"series": "Reactions of IrH(PF3)4 in the gas: abstraction at Ir–H", "what_changes": "the other molecule", "about": "These values are gathered from the members' own records, and the series may have further members that aren't given here. A pair of members is compared in the methods that have both. The methods disagree on it if two put it in opposite orders, each by more than any stated margin, and it's otherwise too close to tell if one is within that margin. Signs are counted likewise. A percentage is null where the mean size is within the margin. Agreement between methods doesn't show that they're right.", "quantities": [{"quantity": "the reaction's enthalpy at 298 K, in kJ/mol", "methods_and_checks": ["Single points in def2-TZVPD in PySCF, on ωB97X-D3(BJ) structures (or in a few cases ωB97X-V's) that the learned potential OrbMol-v2 proposed, with harmonic thermal terms. Each is one reaction of free molecules in the gas, which was listed by rule, and the pair may react faster in another way. Against measurements on small molecules, ωB97M-V missed three of our five marks. Its reaction enthalpies are off by 7 kJ/mol on average (8%) in 27 cases with no transition metal, which passed, and by 20 (24%) in 14 with one, which missed. Its 16 rates of abstraction are off threefold on average, which passed. Its 12 other rates are off twentyfold, and their changes between like cases by 106%, which missed. The worst are its only two of transition metals: Ti(NMe2)4 with NH3 is ten million times too slow, for no known reason, and Fe(CO)4 with H2, which changes spin, 20,000 times too fast. Its 20 activation energies are off by 7 kJ/mol (42%), which missed. In that order CCSD(T), which lacks that Ti case, is off by 6%, 16%, elevenfold, eightfold and 21%. Four more cases have no calculated rate. Nearly all the rates are of silanes and germanes, and none is of Mo, W, Ru, Rh or Ir, nor of an exchange between centres, a silylation, an addition to an oxo or a transfer of O."], "members": [{"member": "IrH(PF3)4 + CH3 → Ir(PF3)4 + CH4", "note": "Its own record has doubts.", "ωB97M-V": -87.1, "PW6B95-D3(BJ)": -103.7, "PBE0-D3(BJ)": -91.4, "r²SCAN-D4": -86.0}, {"member": "IrH(PF3)4 + Cl → Ir(PF3)4 + HCl", "note": "Its own record has doubts.", "ωB97M-V": -79.6, "PW6B95-D3(BJ)": -93.2, "PBE0-D3(BJ)": -87.9, "r²SCAN-D4": -94.2}, {"member": "IrH(PF3)4 + H → Ir(PF3)4 + H2", "note": "Its own record has doubts.", "ωB97M-V": -79.5, "PW6B95-D3(BJ)": -95.4, "PBE0-D3(BJ)": -80.3, "r²SCAN-D4": -94.9}, {"member": "IrH(PF3)4 + NH2 → Ir(PF3)4 + NH3", "note": "Its own record has doubts.", "ωB97M-V": -95.5, "PW6B95-D3(BJ)": -108.7, "PBE0-D3(BJ)": -99.9, "r²SCAN-D4": -96.2}, {"member": "IrH(PF3)4 + O → Ir(PF3)4 + OH (O as a triplet)", "note": "Its own record has doubts.", "ωB97M-V": -78.1, "PW6B95-D3(BJ)": -90.4, "PBE0-D3(BJ)": -87.8, "r²SCAN-D4": -101.0}, {"member": "IrH(PF3)4 + OH → Ir(PF3)4 + H2O", "note": "Its own record has doubts.", "ωB97M-V": -138.0, "PW6B95-D3(BJ)": -150.8, "PBE0-D3(BJ)": -143.1, "r²SCAN-D4": -144.5}], "agreement": {"margin": 4.0, "all methods": {"on_each_member's_sign": {"agree": 6, "disagree": 0}, "on_each_pair's_order": {"agree": 6, "disagree": 5, "too_close_to_tell": 4}}, "PW6B95-D3(BJ) against ωB97M-V": {"on_each_member's_sign": {"agree": 6, "disagree": 0}, "on_each_pair's_order": {"agree": 12, "disagree": 0, "too_close_to_tell": 3}, "mean_difference": -14.1, "mean_absolute_difference_as_percent_of_the_mean_size": 15.1, "mean_absolute_difference_in_changes_between_members_as_percent_of_their_mean_size": 8.8}, "PBE0-D3(BJ) against ωB97M-V": {"on_each_member's_sign": {"agree": 6, "disagree": 0}, "on_each_pair's_order": {"agree": 10, "disagree": 0, "too_close_to_tell": 5}, "mean_difference": -5.43, "mean_absolute_difference_as_percent_of_the_mean_size": 5.8, "mean_absolute_difference_in_changes_between_members_as_percent_of_their_mean_size": 16.1}, "r²SCAN-D4 against ωB97M-V": {"on_each_member's_sign": {"agree": 6, "disagree": 0}, "on_each_pair's_order": {"agree": 6, "disagree": 4, "too_close_to_tell": 5}, "mean_difference": -9.83, "mean_absolute_difference_as_percent_of_the_mean_size": 11.0, "mean_absolute_difference_in_changes_between_members_as_percent_of_their_mean_size": 48.5}}}, {"quantity": "the enthalpy of the fastest path's highest saddle over the free reactants at 298 K, in kJ/mol", "methods_and_checks": ["Single points in def2-TZVPD in PySCF, on ωB97X-D3(BJ) structures (or in a few cases ωB97X-V's) that the learned potential OrbMol-v2 proposed, with harmonic thermal terms. Each is one reaction of free molecules in the gas, which was listed by rule, and the pair may react faster in another way. Against measurements on small molecules, ωB97M-V missed three of our five marks. Its reaction enthalpies are off by 7 kJ/mol on average (8%) in 27 cases with no transition metal, which passed, and by 20 (24%) in 14 with one, which missed. Its 16 rates of abstraction are off threefold on average, which passed. Its 12 other rates are off twentyfold, and their changes between like cases by 106%, which missed. The worst are its only two of transition metals: Ti(NMe2)4 with NH3 is ten million times too slow, for no known reason, and Fe(CO)4 with H2, which changes spin, 20,000 times too fast. Its 20 activation energies are off by 7 kJ/mol (42%), which missed. In that order CCSD(T), which lacks that Ti case, is off by 6%, 16%, elevenfold, eightfold and 21%. Four more cases have no calculated rate. Nearly all the rates are of silanes and germanes, and none is of Mo, W, Ru, Rh or Ir, nor of an exchange between centres, a silylation, an addition to an oxo or a transfer of O."], "members": [{"member": "IrH(PF3)4 + CH3 → Ir(PF3)4 + CH4", "note": "Its own record has doubts.", "ωB97M-V": -0.2, "PW6B95-D3(BJ)": -6.4, "PBE0-D3(BJ)": -10.3, "r²SCAN-D4": -8.4}, {"member": "IrH(PF3)4 + Cl → Ir(PF3)4 + HCl", "note": "Its own record has doubts.", "ωB97M-V": -37.7, "PW6B95-D3(BJ)": -52.4, "PBE0-D3(BJ)": -55.4, "r²SCAN-D4": -69.7}, {"member": "IrH(PF3)4 + H → Ir(PF3)4 + H2", "note": "Its own record has doubts.", "ωB97M-V": 4.5, "PW6B95-D3(BJ)": -2.3, "PBE0-D3(BJ)": -5.3, "r²SCAN-D4": -15.6}, {"member": "IrH(PF3)4 + NH2 → Ir(PF3)4 + NH3", "note": "Its own record has doubts.", "ωB97M-V": -4.1, "PW6B95-D3(BJ)": -9.4, "PBE0-D3(BJ)": -14.0, "r²SCAN-D4": -16.1}], "agreement": {"margin": 4.0, "all methods": {"on_each_member's_sign": {"agree": 2, "disagree": 1, "too_close_to_tell": 1}, "on_each_pair's_order": {"agree": 3, "disagree": 1, "too_close_to_tell": 2}}, "PW6B95-D3(BJ) against ωB97M-V": {"on_each_member's_sign": {"agree": 2, "disagree": 0, "too_close_to_tell": 2}, "on_each_pair's_order": {"agree": 5, "disagree": 0, "too_close_to_tell": 1}, "mean_difference": -8.25, "mean_absolute_difference_as_percent_of_the_mean_size": 71.0, "mean_absolute_difference_in_changes_between_members_as_percent_of_their_mean_size": 22.1}, "PBE0-D3(BJ) against ωB97M-V": {"on_each_member's_sign": {"agree": 2, "disagree": 1, "too_close_to_tell": 1}, "on_each_pair's_order": {"agree": 5, "disagree": 0, "too_close_to_tell": 1}, "mean_difference": -11.9, "mean_absolute_difference_as_percent_of_the_mean_size": 102.2, "mean_absolute_difference_in_changes_between_members_as_percent_of_their_mean_size": 18.3}, "r²SCAN-D4 against ωB97M-V": {"on_each_member's_sign": {"agree": 2, "disagree": 1, "too_close_to_tell": 1}, "on_each_pair's_order": {"agree": 3, "disagree": 1, "too_close_to_tell": 2}, "mean_difference": -18.1, "mean_absolute_difference_as_percent_of_the_mean_size": 155.5, "mean_absolute_difference_in_changes_between_members_as_percent_of_their_mean_size": 60.9}}}]}